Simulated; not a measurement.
{"formula": "La2MgGa", "space_group": "Cmcm", "property": "plasma frequency and Fermi velocity", "method": {"name": "r²SCAN", "program": "The DFT code and BoltzTraP2 26.3.1", "known_error": "In our tests on 28 metals, its plasma frequencies missed the measured ones by 13% in the median and were mostly too high, most of all in the magnets Fe and FeSn, at 1.7 and 2.6 times the measured."}, "notes": ["BoltzTraP2 interpolated the bands from 1088 irreducible k-points. The sums over the Fermi surface are at 300 K, without spin–orbit coupling. The plasma frequency is Drude's, unscreened. All electrons are taken to have one mean free path λ, which isn't calculated. Correlations that make electrons heavier are left out."], "structure": {"cell": {"a": 9.407, "b": 8.239, "c": 5.77}, "sites": [["La", "8g", 0.1687, 0.3546, 0.25], ["Mg", "4a", 0, 0, 0], ["Ga", "4c", 0, 0.6992, 0.25]], "relaxed_in": "r²SCAN", "starting_structure": "a guess, made by putting other elements into another crystal's structure, and relaxing or resizing it with learned potentials"}, "values": {"plasma_frequency_eV": 2.8, "rms_fermi_velocity_1e5_m_per_s": 3.39, "resistivity_times_mean_free_path_1e-16_ohm_m2": 22.3, "lowest_plasma_frequency_eV": 1.96, "highest_plasma_frequency_eV": 3.24, "resistivity_times_mean_free_path_along_best_axis_1e-16_ohm_m2": 17.0, "resistivity_times_mean_free_path_along_worst_axis_1e-16_ohm_m2": 44.3}, "ground_state": {"method": "r²SCAN", "program": "dft", "energy_above_hull_meV_per_atom": 0, "magnetic_order": "none"}, "notes_on_the_results": {"notes": ["The plasma frequency is 3.24 eV along c, 3.02 along b and 1.96 along a, with a root mean square of 2.80. On their own k-mesh, these sums have 0.73 states per eV and atom at the Fermi level.", "The resistivity times λ is 17.0 × 10⁻¹⁶ Ω m² along c, 18.8 along b and 44.3 along a, with a harmonic mean of 22.3."]}, "run_times": {"this_property": ["r²SCAN single point with band energies (8 atoms, 200 k-points, bands at 64 k-points): 22 s on 4 vCPUs (AMD EPYC).", "r²SCAN single point with band energies, 6 runs (8 atoms, 200 k-points): from 10 s (bands at 164 k-points) to 28 s (bands at 1,088 k-points) on 16 vCPUs (AMD EPYC), summing to 1.7 min.", "BoltzTraP2, band interpolation and Boltzmann transport, 4 runs (8 atoms, 6 bands): from 3 s (64 irreducible k-points) to 9 s (1,088 irreducible k-points) on 4 vCPUs (AMD EPYC), summing to 20 s.", "Together these used 30 vCPU-minutes."]}}